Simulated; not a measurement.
{"formula": "Mg2Pt2In", "space_group": "Immm", "property": "Bader charges", "method": {"name": "r²SCAN, with Bader's analysis of the density", "program": "our DFT code", "known_error": "In our tests on over 100 crystals, our DFT code's and VASP's mean charges of an element differed by 0.01 e in the median, and by about 0.3 e at most, in perchlorates, where our DFT code's match a calculation with all the electrons."}, "notes": ["A Bader charge is not an oxidation state: in a salt it's usually smaller, and in an alloy it also counts how the atoms share the space.", "Our own script averages the atoms' charges, and gives any maximum of the density on a bond between two like atoms of a non-metal or metalloid to those atoms.", "Electrons between the atoms, as in an electride, count as an atom's unless the density has a maximum there.", "The values leave out spin–orbit coupling."], "structure": {"cell": {"a": 4.373, "b": 5.67, "c": 7.435}, "sites": [["Mg", "4i", 0, 0, 0.3067], ["Pt", "4g", 0, 0.2695, 0], ["In", "2b", 0, 0.5, 0.5]], "relaxed_in": "r²SCAN", "starting_structure": "a guess, made by putting other elements into a known structure and scaling its cell"}, "values": {"mean_charges_e": {"Mg": 1.61, "Pt": -1.79, "In": 0.38}, "mean_basin_volumes_Å3": {"Mg": 6.1, "Pt": 29.8, "In": 20.3}}, "ground_state": {"method": "r²SCAN", "program": "our DFT code", "energy_above_hull_meV_per_atom": 46, "magnetic_order": "none"}, "run_times": {"this_property": ["Our DFT code, r²SCAN single point with Bader charges (5 atoms, 1,152 k-points): 22 s on 4 vCPUs (AMD EPYC)."]}}